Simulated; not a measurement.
{"reaction": "WCl6 + SiH2Cl2 → W(SiHCl2)Cl5 + HCl", "what": "Silylation in the gas: the SiHCl2 of SiH2Cl2 takes the place of Cl on W, and that leaves with its H.", "about": "One reaction of two uncharged molecules in the gas. The first is a precursor for atomic layer or chemical vapour deposition, a fragment of one or the product of its earlier exchanges, and the other a co-reactant, etchant, by-product or radical that it may meet. Such reactions run where doses overlap, and are only analogues of those on a surface. The reaction was listed by rule, so the same pair may react faster in another way, and its molecules may never have been made. Each is taken as a monomer, though some, such as BH3 and many of Al's, dimerise. Formulas show which atoms are joined, and no multiple bonds.", "method": {"program": "PySCF 2.15.1, in Gaussian basis sets with density fitting. Elements beyond Kr have scalar-relativistic core potentials, and lighter ones no relativity.", "search": "The learned potential OrbMol-v2 searched each molecule's shapes, conformers and spins. It sought the path from random guesses with the bonds half made, and by drawing the free molecules together, and followed each saddle down on both sides. Isomers of one complex are taken to interconvert freely.", "structures": "The lowest few forms of each molecule and the lowest path's saddles were relaxed in ωB97X-D3(BJ), in def2-TZVP with def2-SVP on C and H. So were that path's intermediates, and the reactants' complex and the deepest one where the potential binds them by over 34 kJ/mol, in one whole spin. That functional also gave the harmonic vibrations (by finite differences), the dipoles, the Mayer bond orders and the Hirshfeld charges, whose free atoms are spherical, spin-restricted Hartree–Fock ones."}, "no_result": "No minimum was found in which W(SiHCl2)Cl5 stays as it's written. In ωB97X-D3(BJ) its one start relaxed to a form in which a new Cl–Si bond has formed. So no path was sought.", "run_times": ["search over shapes, conformers and spins, with the learned potential OrbMol-v2, 4 runs (2 to 10 atoms): 10 to 38 s each on 4 vCPUs (AMD EPYC, Intel Xeon).", "ωB97X-D3(BJ) relaxations and vibrations, and single points in four functionals, in PySCF (7 atoms): 543 s on 8 vCPUs (AMD EPYC).", "ωB97X-D3(BJ) relaxations and vibrations, and single points in four functionals, in PySCF, 2 runs (2 to 5 atoms): 8 to 66 s each on 4 vCPUs (AMD EPYC).", "ωB97X-D3(BJ) relaxations and vibrations, and single points in four functionals, in PySCF (10 atoms): 892 s on 16 vCPUs (AMD EPYC)."]}